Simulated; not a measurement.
{"formula": "Ra2CdSb2", "space_group": "Ibam", "property": "Bader charges", "method": {"name": "r²SCAN+rVV10, with Bader's analysis of the density", "program": "our DFT code", "known_error": "In our tests on over 100 crystals, our DFT code's and VASP's mean charges of an element differed by 0.01 e in the median, and by about 0.3 e at most, in perchlorates, where our DFT code's match a calculation with all the electrons."}, "notes": ["A Bader charge is not an oxidation state: in a salt it's usually smaller, and in an alloy it also counts how the atoms share the space.", "Our own script averages the atoms' charges, and gives any maximum of the density on a bond between two like atoms of a non-metal or metalloid to those atoms.", "The values leave out spin–orbit coupling.", "The remaining notes are on the crystal's structure and ground state.", "Nearly all the compounds of Ra from which the hull is built are copies of like elements' compounds, so a missing competing phase is likelier than usual.", "Without spin–orbit coupling, a narrow gap in r²SCAN+rVV10 of a compound of Sb, Te, Hg or Tl can be too wide as well as too narrow.", "With spin–orbit coupling a gap in r²SCAN+rVV10 is usually too narrow, so it needn't be nearer the real one than the gap without."], "structure": {"cell": {"a": 7.516, "b": 14.709, "c": 7.26}, "sites": [["Ra", "8j", 0.1975, 0.3613, 0], ["Cd", "4a", 0, 0, 0.25], ["Sb", "8j", 0.212, 0.113, 0]], "relaxed_in": "r²SCAN+rVV10", "starting_structure": "a guess, made by putting other elements into another crystal's structure, with its cell estimated from like compounds, by learned potentials and a fit to DFT's volumes"}, "values": {"mean_charges_e": {"Ra": 1.34, "Cd": 0.15, "Sb": -1.42}, "mean_basin_volumes_Å3": {"Ra": 36.1, "Cd": 22.6, "Sb": 52.9}}, "ground_state": {"method": "r²SCAN+rVV10", "program": "our DFT code", "energy_above_hull_meV_per_atom": 0, "magnetic_order": "none"}, "run_times": {"this_property": ["Our DFT code, r²SCAN+rVV10 single point with Bader charges (10 atoms, 96 k-points): 1.9 min on 4 vCPUs (Intel Xeon)."]}}